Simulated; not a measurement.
{"formula": "LaIr6Sn4", "space_group": "P-6m2", "property": "plasma frequency and Fermi velocity", "method": {"name": "r²SCAN", "program": "The DFT code and BoltzTraP2 26.3.1", "known_error": "In our tests on 28 metals, its plasma frequencies missed the measured ones by 13% in the median and were mostly too high, most of all in the magnets Fe and FeSn, at 1.7 and 2.6 times the measured."}, "notes": ["BoltzTraP2 interpolated the bands from 228 irreducible k-points. The sums over the Fermi surface are at 300 K, without spin–orbit coupling. The plasma frequency is Drude's, unscreened. All electrons are taken to have one mean free path λ, which isn't calculated. Correlations that make electrons heavier are left out."], "values": {"plasma_frequency_eV": 2.72, "rms_fermi_velocity_1e5_m_per_s": 3.78, "resistivity_times_mean_free_path_1e-16_ohm_m2": 27.6, "lowest_plasma_frequency_eV": 2.47, "highest_plasma_frequency_eV": 3.16, "resistivity_times_mean_free_path_along_best_axis_1e-16_ohm_m2": 21.0, "resistivity_times_mean_free_path_along_worst_axis_1e-16_ohm_m2": 32.7}, "structure": {"cell": {"a": 7.562, "c": 4.145}, "sites": [["La", "1a", 0, 0, 0], ["Ir", "3j", 0.5351, 0.4649, 0], ["Ir", "3k", 0.2033, 0.7967, 0.5], ["Sn", "1c", "1/3", "2/3", 0], ["Sn", "3k", 0.8046, 0.1954, 0.5]], "relaxed_in": "r²SCAN", "starting_structure": "a guess, made by putting other elements into a known structure and scaling its cell"}, "ground_state": {"method": "r²SCAN", "program": "dft", "energy_above_hull_meV_per_atom": 124, "magnetic_order": "none"}, "notes_on_the_results": {"notes": ["The plasma frequency is 2.47 eV in the ab plane and 3.16 along c, with a root mean square of 2.72. On their own k-mesh, these sums have 0.37 states per eV and atom at the Fermi level.", "The resistivity times λ is 32.7 × 10⁻¹⁶ Ω m² in the ab plane and 21.0 along c, with a harmonic mean of 27.6."]}, "run_times": {"this_property": ["r²SCAN single point with band energies (11 atoms, 270 k-points, bands at 42 k-points): 49 s on 4 vCPUs (Intel Xeon).", "r²SCAN single point with band energies, 4 runs (11 atoms, 270 k-points): from 26 s (bands at 320 k-points) to 60 s (bands at 228 k-points) on 16 vCPUs, summing to 2.9 min.", "BoltzTraP2, band interpolation and Boltzmann transport, 3 runs (11 atoms, 6 bands): from 3 s (42 irreducible k-points) to 3 s (228 irreducible k-points) on 4 vCPUs (Intel Xeon), summing to 9 s.", "Together these used 49 vCPU-minutes."]}}